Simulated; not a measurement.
{"solid": "Ta4N5", "about": "A crystal that was tested as a rival to conductors in their atomic layer deposition. It may be unstable, or no solid at these temperatures. It was relaxed from a database's structure, with no shaking. No other forms were searched, so this needn't be the lowest or the usual one.", "method": "Plane-wave PAW DFT, with no Hubbard U or spin–orbit coupling. rev-vdW-DF2 made the structures, and the other functionals are single points on those. Each energy had a search for lower electronic states, and is extrapolated to no smearing. optB88-vdW is close kin to rev-vdW-DF2, so their agreement shows little, and RPBE has no dispersion, which leaves layered and molecular crystals strained or unbound. Every functional's thermal terms come from rev-vdW-DF2's harmonic phonons (by phonopy), at a fixed volume, with no electronic, magnetic or configurational entropy. Melting, sublimation and other changes of phase are ignored.", "lab_check": "This sort of solid hasn't been checked against measurements here.", "formation_in_eV_an_atom": {"from": "solid Ta and N₂ as an ideal gas at 1 bar", "static_energy": {"rev-vdW-DF2": -1.235, "r²SCAN+rVV10": -1.329, "optB88-vdW": -1.266, "RPBE": -0.895}, "agreement_on_that": "The methods agree on the sign, and range over 0.43 eV an atom, or 37% of their mean.", "enthalpy_at_298_K": {"rev-vdW-DF2": -1.235, "r²SCAN+rVV10": -1.328, "optB88-vdW": -1.265, "RPBE": -0.895}, "free_energy_at_200_°C": {"rev-vdW-DF2": -0.985, "r²SCAN+rVV10": -1.078, "optB88-vdW": -1.015, "RPBE": -0.644}, "free_energy_at_300_°C": {"rev-vdW-DF2": -0.933, "r²SCAN+rVV10": -1.026, "optB88-vdW": -0.963, "RPBE": -0.592}, "free_energy_at_400_°C": {"rev-vdW-DF2": -0.881, "r²SCAN+rVV10": -0.975, "optB88-vdW": -0.912, "RPBE": -0.541}}, "in_rev-vdW-DF2": {"space_group": "I4/m (87)", "volume_in_Å³_an_atom": 11.2, "shortest_distances_in_Å": {"N–N": 2.936, "N–Ta": 2.078, "Ta–Ta": 2.939}, "structure": {"cell": {"a_Å": 5.304, "b_Å": 5.304, "c_Å": 5.304, "alpha": 99.36, "beta": 99.36, "gamma": 132.432}, "fractional_positions": "Ta 0.7840 0.3950 0.1789; Ta 0.3950 0.2160 0.6110; Ta 0.6050 0.7840 0.3890; Ta 0.2160 0.6050 0.8211; N 0.5000 0.5000 0.0000; N 0.9085 0.6933 0.6017; N 0.6933 0.0915 0.7848; N 0.3067 0.9085 0.2152; N 0.0915 0.3067 0.3983"}, "phonons": {"atoms_in_the_supercell": 36, "highest_in_cm⁻¹_with_no_LO–TO_splitting": 711, "zero_point_energy_in_eV_an_atom": 0.068, "entropy_at_298_K_in_J/K_a_mole_of_formula_units": 185.6}}, "run_times": ["rev-vdW-DF2 relaxation of a crystal (9 atoms): 19 s on 16 vCPUs (AMD EPYC).", "rev-vdW-DF2 single point, with a search for lower electronic states (9 atoms): 33 s on 16 vCPUs (AMD EPYC).", "r²SCAN+rVV10 single point, with a search for lower electronic states (9 atoms): 50 s on 16 vCPUs (AMD EPYC).", "optB88-vdW single point, with a search for lower electronic states (9 atoms): 53 s on 16 vCPUs (AMD EPYC).", "RPBE single point, with a search for lower electronic states (9 atoms): 26 s on 16 vCPUs (AMD EPYC).", "rev-vdW-DF2 forces for phonopy's finite displacements, in the DFT code (36 atoms): 122 s on 16 vCPUs (AMD EPYC)."]}